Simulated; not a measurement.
{"series": "Adsorption of compounds of Ru on hydroxylated anatase TiO₂(001), with 4.7 terminal OH per nm², beyond DFT", "what_changes": "the ligands", "about": "These values are gathered from the members' own records, and the series may have further members that aren't given here. A pair of members is compared in the methods that have both. The methods disagree on it if two put it in opposite orders, each by more than any stated margin, and it's otherwise too close to tell if one is within that margin. Signs are counted likewise. A percentage is null where the mean size is within the margin. Agreement between methods doesn't show that they're right.", "quantities": [{"quantity": "adsorption energy, in eV", "methods_and_checks": ["Plane-wave PAW DFT, with one adsorbate in a periodic slab's cell. A learned potential proposed the poses, r²SCAN+rVV10 relaxed the best, and the other functionals took its lowest structure, which they relaxed again on metals and left as it was elsewhere, so another form may be lower in them. Each value is for the lowest structure found in which the adsorbate stays whole, counted from the clean slab and the free adsorbate, and is negative for binding. A member that reacted in every start, or in effect in its lowest structure, is missing. Reactions weren't searched for and no barrier was calculated, so a member with no remark on a lower product may be only metastable too. Members can also differ in their cell, as each one's coverage shows, and unlike surfaces in their slab's thickness and in how fully they're ended. The methods beyond DFT are single points on r²SCAN+rVV10's structures. The RPA takes the whole slab and PBEsol's orbitals, and rSE adds renormalised single excitations. A CCSD(T)-corrected value is RPA+rSE's on the slab, or failing that r²SCAN+rVV10's, plus CCSD(T)'s difference from it on a capped cluster."], "members": [{"member": "RuO4", "note": "0.8 per nm²; hydrogen-bonded; in r²SCAN+rVV10 its class is unchecked against measurements; in RPA+rSE its class is unchecked against measurements", "RPA+rSE": -0.57, "RPA": -0.41, "r²SCAN+rVV10": -0.55, "rev-vdW-DF2": -0.38, "RPBE-D3": -0.55, "HSE06-D3": -0.61, "ωB97M-V": -0.5}, {"member": "RuCp2", "note": "0.8 per nm²; Ru partly bonded to the surface's H at 2.39 Å; in r²SCAN+rVV10 its class is unchecked against measurements; in RPA+rSE its class is unchecked against measurements", "RPA+rSE": -0.83, "RPA": -0.63, "r²SCAN+rVV10": -0.78, "rev-vdW-DF2": -0.67, "RPBE-D3": -0.83, "HSE06-D3": -0.86, "ωB97M-V": -0.76}], "agreement": {"margin": 0.05, "all methods": {"on_each_member's_sign": {"agree": 2, "disagree": 0}, "on_each_pair's_order": {"agree": 1, "disagree": 0}}, "RPA against RPA+rSE": {"on_each_member's_sign": {"agree": 2, "disagree": 0}, "on_each_pair's_order": {"agree": 1, "disagree": 0}, "mean_difference": 0.18, "mean_absolute_difference_as_percent_of_the_mean_size": 25.7, "mean_absolute_difference_in_changes_between_members_as_percent_of_their_mean_size": 15.4}, "r²SCAN+rVV10 against RPA+rSE": {"on_each_member's_sign": {"agree": 2, "disagree": 0}, "on_each_pair's_order": {"agree": 1, "disagree": 0}, "mean_difference": 0.035, "mean_absolute_difference_as_percent_of_the_mean_size": 5.0, "mean_absolute_difference_in_changes_between_members_as_percent_of_their_mean_size": 11.5}, "rev-vdW-DF2 against RPA+rSE": {"on_each_member's_sign": {"agree": 2, "disagree": 0}, "on_each_pair's_order": {"agree": 1, "disagree": 0}, "mean_difference": 0.175, "mean_absolute_difference_as_percent_of_the_mean_size": 25.0, "mean_absolute_difference_in_changes_between_members_as_percent_of_their_mean_size": 11.5}, "RPBE-D3 against RPA+rSE": {"on_each_member's_sign": {"agree": 2, "disagree": 0}, "on_each_pair's_order": {"agree": 1, "disagree": 0}, "mean_difference": 0.01, "mean_absolute_difference_as_percent_of_the_mean_size": 1.4, "mean_absolute_difference_in_changes_between_members_as_percent_of_their_mean_size": 7.7}, "HSE06-D3 against RPA+rSE": {"on_each_member's_sign": {"agree": 2, "disagree": 0}, "on_each_pair's_order": {"agree": 1, "disagree": 0}, "mean_difference": -0.035, "mean_absolute_difference_as_percent_of_the_mean_size": 5.0, "mean_absolute_difference_in_changes_between_members_as_percent_of_their_mean_size": 3.8}, "ωB97M-V against RPA+rSE": {"on_each_member's_sign": {"agree": 2, "disagree": 0}, "on_each_pair's_order": {"agree": 1, "disagree": 0}, "mean_difference": 0.07, "mean_absolute_difference_as_percent_of_the_mean_size": 10.0, "mean_absolute_difference_in_changes_between_members_as_percent_of_their_mean_size": 0.0}}}]}